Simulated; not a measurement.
{"formula": "Ba3VBS7", "space_group": "Pnma", "property": "orbital make-up of the electronic states", "method": {"name": "r²SCAN+rVV10, with Löwdin's projections of the states", "program": "our DFT code", "known_error": "In our tests on 61 crystals, our DFT code and VASP agreed within 0.05 eV on a centre and 1 point on a share nine times in ten, but another choice of orbitals often changes a share by 10 to 60% of itself, and typically moves a centre by 0.1 eV, or by 0.3 for an early metal's d and 0.7 for a metal's p."}, "notes": ["Our DFT code projects the states on free atoms' orbitals, made orthogonal by Löwdin's method, and our own script averages over energy, so counts and shares are approximate.", "A shell's centre is the mean energy of the middle 80% of its filled states, over all its element's atoms, and its marks are the means around their 10% and 90% points. Its count includes its share of the bonds, so a formally empty shell has one too.", "Energies are from the valence-band top, and states are counted down to −17 eV. A shell may have gaps between its marks, so its centre is a mean and needn't be a level. Weight in a distant band can pull a mark far out, and the centre too.", "The shares of the highest filled and the lowest empty state are means over any states that are degenerate with them. Those within 0.3 eV can differ, since a flatter band nearby can outweigh that state.", "The rest of the states lies in shells that aren't named, such as most elements' outer s, or in no orbital, as between the atoms. Most metals' empty p shells aren't projected on, so their neighbours' counts and shares take in part of that weight.", "The empty d shell of Ba is projected on for the shares, and not for the counts.", "The d shell of Ba is wide enough to take in part of the neighbours' states, so its weight in the filled states can be too high.", "These states are calculated without spin–orbit coupling, which would split Ba 5p.", "The remaining notes are on the crystal's structure and ground state.", "The gap in r²SCAN+rVV10 is typically 20 to 30% too narrow, by our tests."], "structure": {"cell": {"a": 8.863, "b": 6.599, "c": 21.167}, "sites": [["Ba", "4c", 0.0075, 0.25, 0.1037], ["Ba", "4c", 0.412, 0.25, 0.7751], ["Ba", "4c", 0.4911, 0.25, 0.0774], ["V", "4c", 0.2373, 0.25, 0.9424], ["B", "4c", 0.2621, 0.25, 0.2258], ["S", "4c", 0.0953, 0.25, 0.8604], ["S", "4c", 0.2076, 0.25, 0.3091], ["S", "4c", 0.4744, 0.25, 0.9197], ["S", "8d", 0.2038, 0.5084, 1.0005], ["S", "8d", 0.2189, 0.5159, 0.6815]], "relaxed_in": "r²SCAN+rVV10", "starting_structure": "a guess, made by putting other elements into another crystal's structure, and relaxing or resizing it with learned potentials"}, "values": {"filled_shells": {"Ba 5p": {"electrons_per_atom": 6.0, "centre_eV": -12.15, "lower_mark_eV": -12.9, "upper_mark_eV": -11.3}, "V 3d": {"electrons_per_atom": 3.8, "centre_eV": -2.72, "lower_mark_eV": null, "upper_mark_eV": -1.8}, "B 2p": {"electrons_per_atom": 2.3, "centre_eV": null, "lower_mark_eV": null, "upper_mark_eV": -2.5}, "S 3p": {"electrons_per_atom": 4.8, "centre_eV": -2.06, "lower_mark_eV": -3.9, "upper_mark_eV": -0.6}}, "shares_within_0.3_eV_of_the_valence_band_top_percent": {"S 3p": 90, "Ba 5d": 7, "the rest": 2}, "shares_within_0.3_eV_of_the_conduction_band_bottom_percent": {"V 3d": 67, "S 3p": 22, "Ba 5d": 5, "the rest": 5}, "shares_of_the_highest_filled_state_percent": {"S 3p": 93, "Ba 5d": 5, "the rest": 2}, "shares_of_the_lowest_empty_state_percent": {"V 3d": 68, "S 3p": 20, "Ba 5d": 5, "the rest": 7}}, "ground_state": {"method": "r²SCAN+rVV10", "program": "our DFT code", "energy_above_hull_meV_per_atom": 0, "magnetic_order": "none"}, "notes_on_the_results": {"notes": ["Part of B 2p lies far down, among the s bands, which pull its lower mark down to −12.4 eV, and can pull its centre too, which comes out at −6.04 eV, so neither is given as a value.", "Part of V 3d lies far down, among the s bands, which pull its lower mark down to −5.9 eV, so that isn't given as a value.", "The highest energy at which Ba 5p holds most of the states is −10.94 eV, and the next band begins 5.15 eV above that."]}, "run_times": {"this_property": ["Our DFT code, r²SCAN+rVV10 single point with density of states, 2 runs (48 atoms, 36 k-points, 189-point k-mesh for the density of states): 3.0 to 3.3 min each on 16 vCPUs (AMD EPYC).", "Of these, the runs added for the analysis of the shells (methods run: r²SCAN+rVV10) used 53 vCPU-minutes.", "Of these, the runs added for the analysis of the band edges (methods run: r²SCAN+rVV10) used 48 vCPU-minutes.", "A calculation may also rest on runs that weren't added for it."]}}